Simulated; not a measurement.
{"series": "A monolayer of CuGaP₂S₆, of CuInP₂S₆'s type", "what_changes": "the vertical field", "about": "These values are gathered from the members' own records, and the series may have further members that aren't given here. A pair of members is compared in the methods that have both. The methods disagree on it if two put it in opposite orders, each by more than any stated margin, and it's otherwise too close to tell if one is within that margin. Signs are counted likewise. A percentage is null where the mean size is within the margin. Agreement between methods doesn't show that they're right.", "quantities": [{"quantity": "the gap in the polar form, in eV", "methods_and_checks": ["Plane-wave PAW DFT in VASP, for free-standing layers with static nuclei, each in its method's own structure. Any values in HSE06 or the RPA are instead single points on the r²SCAN+rVV10 structures. Each layer's type of structure is assumed, and it may never have been made in that form. A step is the electrostatic potential in the vacuum above less that below. The top of the reversal is the highest point of the path by which every cell reverses at once, with the lattice held and with no field or carriers. The response to a field wasn't checked against measurements. The atoms are held."], "members": [{"member": "−2 V/nm", "r²SCAN+rVV10": 1.891, "PBEsol": 1.57, "LDA": 1.606, "HSE06": 2.632}, {"member": "−1 V/nm", "r²SCAN+rVV10": 1.89, "PBEsol": 1.581, "LDA": 1.616}, {"member": "−0.4 V/nm", "r²SCAN+rVV10": 1.883, "PBEsol": 1.586, "LDA": 1.622}, {"member": "0 V/nm", "r²SCAN+rVV10": 1.879, "PBEsol": 1.589, "LDA": 1.626, "HSE06": 2.655}, {"member": "+0.4 V/nm", "r²SCAN+rVV10": 1.874, "PBEsol": 1.592, "LDA": 1.623}, {"member": "+1 V/nm", "r²SCAN+rVV10": 1.867, "PBEsol": 1.587, "LDA": 1.618}, {"member": "+2 V/nm", "r²SCAN+rVV10": 1.854, "PBEsol": 1.577, "LDA": 1.609, "HSE06": 2.663}], "agreement": {"margin": 0.003, "all methods": {"on_each_member's_sign": {"agree": 7, "disagree": 0}, "on_each_pair's_order": {"agree": 5, "disagree": 12, "too_close_to_tell": 4}}, "PBEsol against r²SCAN+rVV10": {"on_each_member's_sign": {"agree": 7, "disagree": 0}, "on_each_pair's_order": {"agree": 6, "disagree": 10, "too_close_to_tell": 5}, "mean_difference": -0.294, "mean_absolute_difference_as_percent_of_the_mean_size": 15.6, "mean_absolute_difference_in_changes_between_members_as_percent_of_their_mean_size": 123.5}, "LDA against r²SCAN+rVV10": {"on_each_member's_sign": {"agree": 7, "disagree": 0}, "on_each_pair's_order": {"agree": 8, "disagree": 8, "too_close_to_tell": 5}, "mean_difference": -0.26, "mean_absolute_difference_as_percent_of_the_mean_size": 13.8, "mean_absolute_difference_in_changes_between_members_as_percent_of_their_mean_size": 108.4}, "HSE06 against r²SCAN+rVV10": {"on_each_member's_sign": {"agree": 3, "disagree": 0}, "on_each_pair's_order": {"agree": 0, "disagree": 3}, "mean_difference": 0.775, "mean_absolute_difference_as_percent_of_the_mean_size": 41.4, "mean_absolute_difference_in_changes_between_members_as_percent_of_their_mean_size": 183.8}}}, {"quantity": "the energy of the top of the reversal over the polar form, in meV per cell", "methods_and_checks": ["Plane-wave PAW DFT in VASP, for free-standing layers with static nuclei, each in its method's own structure. Any values in HSE06 or the RPA are instead single points on the r²SCAN+rVV10 structures. Each layer's type of structure is assumed, and it may never have been made in that form. A step is the electrostatic potential in the vacuum above less that below. The top of the reversal is the highest point of the path by which every cell reverses at once, with the lattice held and with no field or carriers. The response to a field wasn't checked against measurements. The atoms are held."], "members": [{"member": "−2 V/nm", "r²SCAN+rVV10": 201.52, "PBEsol": 173.84, "LDA": 151.42}, {"member": "−1 V/nm", "r²SCAN+rVV10": 209.36, "PBEsol": 181.03, "LDA": 158.39}, {"member": "−0.4 V/nm", "r²SCAN+rVV10": 214.14, "PBEsol": 185.42, "LDA": 162.65}, {"member": "0 V/nm", "r²SCAN+rVV10": 217.36, "PBEsol": 188.37, "LDA": 165.51}, {"member": "+0.4 V/nm", "r²SCAN+rVV10": 220.6, "PBEsol": 191.35, "LDA": 168.4}, {"member": "+1 V/nm", "r²SCAN+rVV10": 225.5, "PBEsol": 195.87, "LDA": 172.77}, {"member": "+2 V/nm", "r²SCAN+rVV10": 233.79, "PBEsol": 203.53, "LDA": 180.17}], "agreement": {"margin": 0.05, "all methods": {"on_each_member's_sign": {"agree": 7, "disagree": 0}, "on_each_pair's_order": {"agree": 21, "disagree": 0}}, "PBEsol against r²SCAN+rVV10": {"on_each_member's_sign": {"agree": 7, "disagree": 0}, "on_each_pair's_order": {"agree": 21, "disagree": 0}, "mean_difference": -29.0, "mean_absolute_difference_as_percent_of_the_mean_size": 13.3, "mean_absolute_difference_in_changes_between_members_as_percent_of_their_mean_size": 8.0}, "LDA against r²SCAN+rVV10": {"on_each_member's_sign": {"agree": 7, "disagree": 0}, "on_each_pair's_order": {"agree": 21, "disagree": 0}, "mean_difference": -51.9, "mean_absolute_difference_as_percent_of_the_mean_size": 23.8, "mean_absolute_difference_in_changes_between_members_as_percent_of_their_mean_size": 10.9}}}]}